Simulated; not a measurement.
{"material": "Ia-3 La₂O₃(110) on Pnma LaScO₃(100)", "family": "junctions of semiconductors and insulators", "design": {"substrate": "LaScO3", "film": "La2O3 Ia-3", "fit": 1}, "method": "One abrupt interface between two stoichiometric slabs in vacuum, at 0 K, with the film strained to the substrate. Indices are on the axes of each space group's standard setting. Each crystal was relaxed beforehand in r²SCAN+rVV10 in VASP. The learned potential PET-MAD ranked its faces and endings, and with D3 chose the arrangement, and but for magnetic metals and some other magnets set the film's thinning and inner displacements and each slab's far face, which DFT holds as they are. r²SCAN+rVV10 in our DFT code (PAW, 480 eV, dipole correction) relaxed up to 6 Å on each side of the interface, and the same atoms of each slab alone, for up to three pairs of endings. The values are those of the pair with the highest work of separation less the cost of its two cuts, which is the potential's less what the bare slabs gain in DFT. Band edges are those of the unstrained bulk crystals in HSE06, plus any spin–orbit shift from r²SCAN in VASP, lined up by the atoms' potentials in each slab's middle, and followed to the interface along any field there.", "check_against_measurements": {"summary": "The valence offsets were compared with published measurements on 103 pairs, whatever face was measured, and the conduction offsets on 40, many of them derived from measured gaps. They were 0.91 and 0.93 eV off (root mean square). Half of the valence offsets were within 0.38 eV, but 19 missed by over 1 eV, and the worst by 3.9 eV. Sorted afterwards, those with a face that is said to be made neutral by a partly filled plane, or with a warning of a field, did no better than predicting no change, and those with a gap of over 6 eV were about 1.2 eV off. The work and the dipole are unchecked. About a fifth of the library was added after this comparison: most of its magnets, ordered alloys and semimetals, every crystal of over 24 atoms, and those with Pr, Nd or a noble gas.", "properties": {"valence offset": {"bar": "missed, with a mean error in a change of 0.92 eV, against a bar of 0.35 and 1.76 for predicting no change", "least_change_taken_as_resolved": "0.95 eV"}, "conduction offset": {"bar": "missed, with a mean error in a change of 0.70 eV, against a bar of 0.35 and 1.42 for predicting no change", "least_change_taken_as_resolved": "0.95 eV"}}}, "warnings": ["Only those faces of La₂O₃ that have small cells were tried, so it may have one of lower energy.", "Nothing tests how far the two crystals would react in time, or whether this interface could be grown. Other faces, endings or oxygen contents can give very different values."], "caution": "Some of these results are doubtful; see the notes after them.", "substrate": {"formula": "LaScO3", "space_group": "Pnma", "lattice_lengths_A": [5.786, 8.083, 5.672], "face": "(100)", "cells_in_the_ending": 1, "outer_planes_before_relaxing": "O₂, LaSc₂O at 1.1 Å, LaO at 1.4 Å, O₂ at 2.4 Å", "on_the_relaxed_bare_face": "each element's outermost atom lies at a depth of 0.0 Å for O, 0.7 Å for La and 0.9 Å for Sc", "hse06_gap_eV": 5.84, "r2scan_rvv10_gap_without_spin_orbit_coupling_eV": 4.51, "spin_orbit_coupling_included": true, "bare_ionisation_energy_eV": 6.96, "bare_electron_affinity_eV": 1.13}, "film": {"formula": "La2O3", "space_group": "Ia-3", "lattice_lengths_A": [11.335, 11.335, 11.335], "face": "(110)", "cells_in_the_ending": 1, "outer_planes_before_relaxing": "La₃O₄, LaO₂ at 0.4 Å, LaO₃ at 2.0 Å, La₃O₃ at 2.4 Å", "on_the_relaxed_bare_face": "each element's outermost atom lies at a depth of 0.0 Å for La and 0.0 Å for O", "note": "The lattice lengths are the unstrained crystal's, and the bare levels the strained film's.", "hse06_gap_eV": 4.91, "r2scan_rvv10_gap_without_spin_orbit_coupling_eV": 3.78, "spin_orbit_coupling_included": true, "bare_ionisation_energy_eV": 5.06, "bare_electron_affinity_eV": 0.15}, "fit": "1 cell of La₂O₃(110) on 2 of LaScO₃(100), with [1-11] along [01-1], in 91.7 Å² and 240 atoms; the film is strained by +0.9% and +0.1% in the plane and −0.4% along its normal", "values": {"valence_offset_eV": -0.36, "conduction_offset_eV": -1.29, "work_of_separation_J_per_m2": 1.56, "shortest_distance_across_A": 2.13, "interface_dipole_eV": -2.27, "alignment": "staggered (type II), with the lower conduction edge in La₂O₃ and the higher valence edge in LaScO₃"}, "standard_errors": {}, "definitions": {"valence_offset_eV": "The film's valence edge less the substrate's.", "conduction_offset_eV": "The film's conduction edge less the substrate's.", "work_of_separation_J_per_m2": "The energy to part the interface into two relaxed slabs, with the film still strained.", "shortest_distance_across_A": "The shortest distance between an atom of the substrate and one of the film.", "interface_dipole_eV": "How far joining raises the film's levels against the substrate's, from where a common vacuum level puts them."}, "search": ["the learned potential PET-MAD, with D3's dispersion, relaxed 32 placings of 2 pairs of endings, and has a work of separation of 1.64 J/m² for this one", "LaScO₃ ends, before relaxing and in one cell of its face, in O₂, LaSc₂O at 1.1 Å, LaO at 1.4 Å, O₂ at 2.4 Å", "La₂O₃ ends, before relaxing and in one cell of its face, in La₃O₄, LaO₂ at 0.4 Å, LaO₃ at 2.0 Å, La₃O₃ at 2.4 Å"], "other_endings": ["in the same DFT with La₂O₃ ending in LaO₃, La₃O₃ at 0.4 Å, La₃O₄ at 2.2 Å, LaO₂ at 2.5 Å, which ranks 0.38 J/m² behind: valence offset +0.69 eV, conduction offset −0.24 eV, dipole −1.09 eV and work of separation 1.18 J/m², with a bare ionisation energy of 5.18 eV for La₂O₃ and O–Sc nearest across (its joined cell's furthest atom, of O, moved 1.38 Å; less sure, for a rearranged joined cell)"], "bonding": "shortest distance across 2.13 Å (O–Sc, the film's atom first); contacts within 1.17 times their covalent radii and 0.7 Å of both atoms' shortest: O–Sc 4.4 per nm² at 2.13–2.20 Å, O–La 4.4 per nm² at 2.44–2.85 Å, La–O 13.1 per nm² at 2.44–3.09 Å", "structure": {"cell_A": [[5.672, 8.083, 0.0], [-5.672, 8.083, 0.0], [0.0, 0.0, 51.84]], "symbols": "O O La O Sc Sc O La O O O O La O Sc Sc O La O O O O La O Sc Sc O La O O O O La O Sc Sc O La O O O O La O Sc Sc O La O O O O La O Sc Sc O La O O O O La O Sc Sc O La O O O O La O Sc Sc O La O O O O La O Sc Sc O La O O O O La O Sc Sc O La O O O O La O Sc Sc O La O O O O La O Sc Sc O La O O O O La O Sc Sc O La O O O O La O Sc Sc O La O O O La O O La La O O La O La O O O La La O O O La O La O O La La O O La O La O O O La La O O O La O La O O La La O O La O La O O O La La O O O La O La O O La La O O La O La O O O La La O O O La O La O O La La O O La O La O O O La La O O O La", "substrate_atoms": 140, "positions_from_the_learned_potential_A": [[-1.95, 12.01, 6.7], [-1.95, 8.2, 6.71], [2.95, 6.07, 7.42], [0.51, 2.02, 7.34], [5.5, 8.18, 7.64], [-0.17, 3.95, 7.64], [-0.4, 14.15, 7.72], [-2.87, 10.11, 7.73], [1.64, 4.44, 8.74], [1.64, 7.68, 8.74], [-1.12, 11.72, 9.36], [-1.11, 8.48, 9.36], [0.1, 6.06, 10.18], [-3.4, 10.1, 10.26], [-2.86, 8.09, 10.45], [2.81, 4.03, 10.45], [3.38, 6.06, 10.58], [-0.05, 10.1, 10.76], [1.16, 4.47, 11.64], [1.16, 7.66, 11.64], [-1.68, 11.7, 12.17], [-1.68, 8.51, 12.17], [2.77, 6.06, 13.1], [0.56, 2.02, 13.17], [0.0, 0.0, 13.36], [0.0, 4.04, 13.36], [-0.56, 14.14, 13.54], [-2.77, 10.1, 13.61], [1.68, 4.47, 14.54], [1.68, 7.66, 14.54], [-1.16, 11.7, 15.07], [-1.16, 8.51, 15.07], [0.06, 6.06, 15.99], [-3.4, 10.1, 16.06], [-2.84, 8.08, 16.25], [2.84, 4.04, 16.25], [3.4, 6.06, 16.44], [-0.06, 10.1, 16.5], [1.16, 4.47, 17.43], [1.16, 7.66, 17.43], [-1.68, 11.7, 17.96], [-1.68, 8.51, 17.96], [2.77, 6.06, 18.89], [0.56, 2.02, 18.95], [0.0, 0.0, 19.14], [0.0, 4.04, 19.14], [-0.56, 14.14, 19.33], [-2.77, 10.1, 19.4], [1.68, 4.47, 20.32], [1.68, 7.66, 20.32], [-1.17, 11.68, 20.83], [-1.15, 8.5, 20.86], [0.06, 6.08, 21.77], [-3.42, 10.1, 21.82], [-2.84, 8.1, 22.02], [2.83, 4.04, 22.01], [3.39, 6.06, 22.26], [-0.05, 10.1, 22.28], [1.14, 4.45, 23.17], [1.13, 7.69, 23.2], [-1.68, 11.61, 23.68], [-1.68, 8.55, 23.77], [2.81, 6.0, 24.73], [0.51, 2.06, 24.79], [-0.01, 16.12, 24.87], [-0.01, 4.1, 24.83], [-0.49, 14.14, 25.03], [-2.71, 10.11, 25.2], [1.59, 4.45, 26.08], [1.67, 7.49, 26.13], [-1.95, 3.93, 6.7], [3.72, 8.2, 6.71], [-2.72, 6.07, 7.42], [0.51, 10.11, 7.34], [-0.17, 8.18, 7.64], [-0.17, 12.03, 7.64], [-0.4, 6.06, 7.72], [2.81, 10.11, 7.73], [1.64, 12.53, 8.74], [-4.04, 7.68, 8.74], [-1.12, 3.64, 9.36], [4.56, 8.48, 9.36], [0.1, 14.15, 10.18], [2.28, 10.1, 10.26], [2.81, 8.09, 10.45], [2.81, 12.12, 10.45], [-2.3, 6.06, 10.58], [-0.05, 2.02, 10.76], [1.16, 12.55, 11.64], [-4.52, 7.66, 11.64], [-1.68, 3.61, 12.17], [3.99, 8.51, 12.17], [-2.9, 6.06, 13.1], [0.56, 10.1, 13.17], [0.0, 8.08, 13.36], [0.0, 12.12, 13.36], [-0.56, 6.06, 13.54], [2.9, 10.1, 13.61], [1.68, 12.55, 14.54], [-3.99, 7.66, 14.54], [-1.16, 3.61, 15.07], [4.52, 8.51, 15.07], [0.06, 14.14, 15.99], [2.27, 10.1, 16.06], [2.84, 8.08, 16.25], [-2.84, 4.04, 16.25], [-2.27, 6.06, 16.44], [-0.06, 2.02, 16.5], [1.16, 12.55, 17.43], [-4.52, 7.66, 17.43], [-1.68, 3.61, 17.96], [3.99, 8.51, 17.96], [-2.9, 6.06, 18.89], [0.56, 10.1, 18.95], [0.0, 8.08, 19.14], [0.0, 12.12, 19.14], [-0.56, 6.06, 19.33], [2.9, 10.1, 19.4], [1.68, 12.55, 20.32], [-3.99, 7.66, 20.32], [-1.16, 3.61, 20.86], [4.52, 8.49, 20.86], [0.05, 14.15, 21.75], [2.28, 10.1, 21.8], [2.83, 8.08, 22.06], [2.82, 12.11, 22.03], [-2.29, 6.07, 22.24], [-0.08, 2.01, 22.27], [1.1, 12.51, 23.12], [-4.52, 7.67, 23.17], [-1.74, 3.62, 23.77], [3.98, 8.56, 23.75], [-2.92, 6.09, 24.62], [0.58, 10.08, 24.85], [0.04, 8.06, 24.92], [-0.01, 12.16, 24.84], [-0.6, 6.08, 24.97], [2.98, 10.14, 25.34], [1.69, 12.49, 25.96], [-3.93, 7.87, 26.03], [-0.76, 13.99, 45.14], [-2.07, 8.37, 45.08], [-0.6, 10.16, 45.07], [4.31, 9.94, 44.92], [-2.08, 12.11, 44.87], [-2.12, 3.99, 44.87], [-3.01, 6.18, 44.84], [2.04, 5.77, 44.6], [3.55, 7.72, 44.69], [-3.49, 9.99, 44.53], [0.76, 13.93, 43.36], [-0.61, 4.21, 43.21], [-0.99, 8.0, 43.12], [2.12, 11.81, 43.15], [0.41, 10.06, 42.98], [0.34, 1.95, 43.08], [2.06, 8.3, 42.89], [-0.95, 12.17, 42.84], [5.08, 7.81, 42.89], [0.71, 6.24, 42.78], [-3.65, 9.97, 41.29], [-2.15, 4.24, 41.19], [-3.73, 6.17, 41.23], [2.37, 5.87, 41.07], [3.52, 8.03, 40.99], [-2.17, 8.05, 40.99], [-1.02, 2.12, 40.94], [-0.61, 9.9, 40.78], [-2.18, 11.84, 40.79], [-0.72, 6.07, 40.7], [0.67, 1.74, 39.25], [1.91, 8.25, 39.18], [2.33, 11.99, 39.16], [4.96, 7.74, 39.08], [0.98, 14.11, 39.02], [0.99, 6.02, 39.02], [-0.72, 12.38, 38.96], [-3.33, 8.12, 38.88], [1.91, 3.78, 38.87], [0.66, 10.3, 38.8], [-0.71, 5.94, 37.32], [3.49, 8.28, 37.25], [-0.6, 2.13, 37.23], [-1.03, 9.92, 37.12], [-2.17, 4.0, 37.03], [-2.17, 12.08, 37.03], [2.35, 6.16, 36.93], [-3.75, 5.86, 36.82], [-2.16, 7.8, 36.8], [2.04, 10.14, 36.73], [0.67, 5.78, 35.25], [-0.58, 12.29, 35.19], [4.66, 7.95, 35.17], [2.04, 3.69, 35.09], [0.35, 1.97, 35.03], [0.33, 10.05, 35.03], [-3.62, 8.33, 34.97], [-1.01, 4.08, 34.89], [-0.58, 7.82, 34.87], [0.66, 14.33, 34.81], [2.04, 9.98, 33.33], [-2.17, 12.31, 33.26], [1.93, 6.18, 33.24], [-3.33, 5.87, 33.13], [-2.17, 8.03, 33.03], [3.5, 8.04, 33.03], [-1.02, 10.2, 32.94], [-0.6, 1.82, 32.83], [-2.17, 3.76, 32.81], [-0.71, 14.17, 32.73], [0.63, 9.85, 31.3], [-3.79, 8.19, 31.13], [2.43, 4.02, 31.14], [-0.76, 7.72, 31.11], [0.92, 6.05, 31.1], [0.94, 14.03, 31.0], [-0.73, 4.28, 30.91], [2.27, 8.16, 30.9], [1.94, 11.86, 31.07], [0.7, 2.27, 30.92], [-0.84, 14.47, 29.3], [-2.27, 8.31, 29.24], [-0.89, 10.17, 29.52], [-0.88, 1.78, 29.31], [-2.14, 12.23, 29.03], [-2.49, 3.83, 29.01], [-2.98, 6.14, 28.8], [1.82, 5.93, 28.89], [3.26, 8.0, 28.68], [-3.59, 10.29, 28.78], [0.64, 14.14, 27.45], [-1.02, 3.86, 26.81], [-0.94, 8.28, 26.9], [0.66, 12.28, 28.72], [0.27, 10.31, 27.49], [0.32, 2.03, 27.37], [2.5, 10.05, 27.71], [-1.32, 11.7, 26.49], [4.64, 8.36, 26.65], [0.15, 6.02, 27.32]], "relaxed_positions_A": [[-1.95, 12.01, 6.7], [-1.95, 8.2, 6.71], [2.95, 6.07, 7.42], [0.51, 2.02, 7.34], [5.5, 8.18, 7.64], [-0.17, 3.95, 7.64], [-0.4, 14.15, 7.72], [-2.87, 10.11, 7.73], [1.64, 4.44, 8.74], [1.64, 7.68, 8.74], [-1.12, 11.72, 9.36], [-1.11, 8.48, 9.36], [0.1, 6.06, 10.18], [-3.4, 10.1, 10.26], [-2.86, 8.09, 10.45], [2.81, 4.03, 10.45], [3.38, 6.06, 10.58], [-0.05, 10.1, 10.76], [1.16, 4.47, 11.64], [1.16, 7.66, 11.64], [-1.68, 11.7, 12.17], [-1.68, 8.51, 12.17], [2.77, 6.06, 13.1], [0.56, 2.02, 13.17], [0.0, 0.0, 13.36], [0.0, 4.04, 13.36], [-0.56, 14.14, 13.54], [-2.77, 10.1, 13.61], [1.68, 4.47, 14.54], [1.68, 7.66, 14.54], [-1.16, 11.7, 15.07], [-1.16, 8.51, 15.07], [0.06, 6.06, 15.99], [-3.4, 10.1, 16.06], [-2.84, 8.08, 16.25], [2.84, 4.04, 16.25], [3.4, 6.06, 16.44], [-0.06, 10.1, 16.5], [1.16, 4.47, 17.43], [1.16, 7.66, 17.43], [-1.68, 11.7, 17.96], [-1.68, 8.51, 17.96], [2.77, 6.06, 18.89], [0.56, 2.02, 18.95], [0.0, 0.0, 19.14], [0.0, 4.04, 19.14], [-0.56, 14.14, 19.33], [-2.77, 10.1, 19.4], [1.68, 4.47, 20.32], [1.68, 7.66, 20.32], [-1.16, 11.7, 20.85], [-1.15, 8.51, 20.86], [0.07, 6.08, 21.79], [-3.41, 10.1, 21.8], [-2.84, 8.11, 22.02], [2.83, 4.03, 22.04], [3.37, 6.06, 22.27], [-0.04, 10.09, 22.28], [1.14, 4.44, 23.18], [1.12, 7.74, 23.2], [-1.71, 11.59, 23.75], [-1.7, 8.55, 23.79], [2.8, 5.99, 24.8], [0.51, 2.02, 24.81], [-0.01, 16.12, 24.83], [0.02, 4.06, 24.85], [-0.47, 14.14, 24.85], [-2.67, 10.05, 25.3], [1.64, 4.36, 26.11], [1.63, 7.53, 26.17], [-1.95, 3.93, 6.7], [3.72, 8.2, 6.71], [-2.72, 6.07, 7.42], [0.51, 10.11, 7.34], [-0.17, 8.18, 7.64], [-0.17, 12.03, 7.64], [-0.4, 6.06, 7.72], [2.81, 10.11, 7.73], [1.64, 12.53, 8.74], [-4.04, 7.68, 8.74], [-1.12, 3.64, 9.36], [4.56, 8.48, 9.36], [0.1, 14.15, 10.18], [2.28, 10.1, 10.26], [2.81, 8.09, 10.45], [2.81, 12.12, 10.45], [-2.3, 6.06, 10.58], [-0.05, 2.02, 10.76], [1.16, 12.55, 11.64], [-4.52, 7.66, 11.64], [-1.68, 3.61, 12.17], [3.99, 8.51, 12.17], [-2.9, 6.06, 13.1], [0.56, 10.1, 13.17], [0.0, 8.08, 13.36], [0.0, 12.12, 13.36], [-0.56, 6.06, 13.54], [2.9, 10.1, 13.61], [1.68, 12.55, 14.54], [-3.99, 7.66, 14.54], [-1.16, 3.61, 15.07], [4.52, 8.51, 15.07], [0.06, 14.14, 15.99], [2.27, 10.1, 16.06], [2.84, 8.08, 16.25], [-2.84, 4.04, 16.25], [-2.27, 6.06, 16.44], [-0.06, 2.02, 16.5], [1.16, 12.55, 17.43], [-4.52, 7.66, 17.43], [-1.68, 3.61, 17.96], [3.99, 8.51, 17.96], [-2.9, 6.06, 18.89], [0.56, 10.1, 18.95], [0.0, 8.08, 19.14], [0.0, 12.12, 19.14], [-0.56, 6.06, 19.33], [2.9, 10.1, 19.4], [1.68, 12.55, 20.32], [-3.99, 7.66, 20.32], [-1.15, 3.62, 20.85], [4.52, 8.48, 20.86], [0.04, 14.15, 21.77], [2.28, 10.1, 21.8], [2.83, 8.09, 22.08], [2.83, 12.11, 22.02], [-2.29, 6.07, 22.22], [-0.07, 2.02, 22.28], [1.1, 12.48, 23.09], [-4.52, 7.71, 23.15], [-1.71, 3.62, 23.77], [3.97, 8.59, 23.76], [-2.89, 6.09, 24.62], [0.57, 10.12, 24.87], [0.04, 8.1, 24.96], [0.01, 12.17, 24.79], [-0.57, 6.08, 24.97], [2.96, 10.18, 25.36], [1.69, 12.51, 25.91], [-3.98, 7.81, 26.08], [-0.88, 13.91, 45.24], [-2.19, 8.29, 45.17], [-0.72, 10.09, 45.17], [4.2, 9.87, 45.02], [-2.19, 12.03, 44.96], [-2.23, 3.91, 44.97], [-3.12, 6.1, 44.93], [1.93, 5.7, 44.69], [3.43, 7.64, 44.79], [-3.6, 9.92, 44.63], [0.65, 13.86, 43.46], [-0.73, 4.14, 43.3], [-1.1, 7.92, 43.21], [2.0, 11.74, 43.25], [0.3, 9.99, 43.08], [0.23, 1.87, 43.18], [1.94, 8.23, 42.99], [-1.07, 12.09, 42.94], [4.96, 7.73, 42.98], [0.6, 6.16, 42.88], [-3.76, 9.9, 41.39], [-2.27, 4.16, 41.29], [-3.85, 6.1, 41.32], [2.25, 5.79, 41.17], [3.4, 7.95, 41.09], [-2.29, 7.98, 41.09], [-1.13, 2.04, 41.03], [-0.72, 9.83, 40.88], [-2.29, 11.77, 40.89], [-0.83, 6.0, 40.8], [0.55, 1.67, 39.34], [1.8, 8.18, 39.28], [2.22, 11.92, 39.26], [4.84, 7.66, 39.18], [0.87, 14.03, 39.12], [0.88, 5.95, 39.12], [-0.83, 12.31, 39.06], [-3.45, 8.04, 38.98], [1.79, 3.71, 38.96], [0.55, 10.22, 38.89], [-0.83, 5.86, 37.42], [3.37, 8.2, 37.35], [-0.71, 2.05, 37.33], [-1.14, 9.84, 37.22], [-2.29, 3.92, 37.13], [-2.29, 12.01, 37.12], [2.23, 6.09, 37.03], [-3.86, 5.79, 36.92], [-2.28, 7.72, 36.9], [1.93, 10.06, 36.83], [0.55, 5.7, 35.35], [-0.7, 12.22, 35.28], [4.55, 7.88, 35.27], [1.93, 3.62, 35.19], [0.23, 1.89, 35.13], [0.22, 9.98, 35.13], [-3.74, 8.26, 35.06], [-1.13, 4.01, 34.99], [-0.7, 7.75, 34.97], [0.54, 14.26, 34.9], [1.92, 9.9, 33.43], [-2.28, 12.24, 33.35], [1.81, 6.1, 33.34], [-3.44, 5.79, 33.22], [-2.29, 7.96, 33.13], [3.39, 7.96, 33.13], [-1.14, 10.12, 33.04], [-0.72, 1.74, 32.92], [-2.29, 3.69, 32.91], [-0.83, 14.1, 32.83], [0.56, 9.8, 31.41], [-3.86, 8.01, 31.07], [2.3, 3.95, 31.2], [-0.84, 7.74, 31.23], [0.79, 5.99, 31.17], [0.77, 13.92, 31.09], [-0.78, 4.16, 31.07], [2.19, 8.11, 30.97], [1.84, 11.81, 31.16], [0.62, 2.15, 31.0], [-0.98, 14.34, 29.3], [-2.22, 8.3, 29.3], [-0.89, 10.24, 29.53], [-0.91, 1.69, 29.36], [-2.39, 12.22, 29.04], [-2.39, 3.84, 29.12], [-1.92, 6.1, 28.63], [1.68, 5.92, 28.96], [3.16, 7.96, 28.75], [-3.66, 10.23, 28.8], [0.41, 14.11, 27.33], [-1.01, 3.76, 26.74], [-1.07, 8.6, 26.75], [1.04, 12.52, 28.77], [0.29, 10.47, 27.55], [0.26, 1.91, 27.38], [2.5, 10.04, 27.75], [-1.16, 12.06, 26.64], [4.61, 8.18, 26.68], [0.02, 6.0, 27.33]], "largest_force_eV_per_A": 0.218}, "notes_on_the_results": {"warnings": ["The joined cell has rearranged, moving an atom of O in La₂O₃ by 2.0 Å, and another search could end elsewhere."]}, "run_times": ["structure search with the learned potential PET-MAD and D3 (240 atoms): 373 s on 16 vCPUs (Intel Xeon).", "r²SCAN+rVV10 potentials and edges of a bulk crystal in our DFT code, 2 runs (20 to 40 atoms): 11 to 14 s each on 16 vCPUs (AMD EPYC).", "HSE06 band edges of a bulk crystal in our DFT code, 2 runs (20 to 40 atoms): 10 to 18 s each on 60 vCPUs (AMD EPYC).", "r²SCAN+rVV10 relaxation of a slab in our DFT code, 5 runs (100 to 240 atoms): 83 to 2,460 s each on 16 vCPUs (Intel Xeon).", "r²SCAN+rVV10 single point of a slab in our DFT code, 5 runs (100 to 240 atoms): 49 to 336 s each on 16 vCPUs (Intel Xeon)."]}